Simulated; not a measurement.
{"formula": "CeBr8", "space_group": "C2/c", "property": "Bader charges", "method": {"name": "r²SCAN+rVV10, with Bader's analysis of the density", "program": "our DFT code", "known_error": "In our tests on over 100 crystals, our DFT code's and VASP's mean charges of an element differed by 0.01 e in the median, and by about 0.3 e at most, in perchlorates, where our DFT code's match a calculation with all the electrons."}, "notes": ["Sites are numbered by element in the order of the structure's list, and are given only where an element's atoms differ by 0.05 e or more.", "A Bader charge is not an oxidation state: in a salt it's usually smaller, and in an alloy it also counts how the atoms share the space.", "Our own script averages the atoms' charges, and gives any maximum of the density on a bond between two like atoms of a non-metal or metalloid to those atoms.", "The remaining notes are on the crystal's structure and ground state.", "r²SCAN leaves the 4f electron of trivalent Ce at the Fermi level, which can make an insulator a metal. A partly filled 4f shell has several states in r²SCAN, and a calculation can end in one that is up to 0.1 eV per atom above the lowest."], "caution": "The crystal's structure or ground state is in some doubt; see the notes after the results.", "values": {"mean_charges_e": {"Ce": 2.03, "Br": -0.25}, "charges_of_unlike_sites_e": {"Br1": -0.55, "Br2": -0.47, "Br3": -0.05, "Br4": 0.05}, "mean_basin_volumes_Å3": {"Ce": 19.1, "Br": 37.0}}, "structure": {"cell": {"a": 13.669, "b": 12.777, "c": 7.315, "beta": 91.47}, "sites": [["Ce", "4e", 0, 0.095, 0.25], ["Br", "8f", 0.1094, 0.0738, 0.9246], ["Br", "8f", 0.1273, 0.2318, 0.3895], ["Br", "8f", 0.1293, 0.3625, 0.8906], ["Br", "8f", 0.1292, 0.5004, 0.14]], "relaxed_in": "r²SCAN+rVV10", "starting_structure": "a guess, made by putting other elements into another crystal's structure, and relaxing or resizing it with learned potentials"}, "ground_state": {"method": "r²SCAN+rVV10", "program": "our DFT code", "energy_above_hull_meV_per_atom": 46, "magnetic_order": "none"}, "notes_on_the_results": {"notes": ["The remaining notes are on the crystal's structure and ground state.", "The crystal's relaxation moved far from the starting structure.", "At its size, the gap in r²SCAN+rVV10 is typically 20 to 40% too narrow, by our tests, and can be under half the real one.", "Its Ce comes out tetravalent, with no moment, which is doubtful in a compound without N, O, F or Cl: in our tests Ce was trivalent in all 30 such compounds that had a gap and a measured structure, though most of their formulas ask for that. So the real crystal, if it exists, may have moments on Ce, and then a narrower gap or none, whatever the method's usual error."]}, "run_times": {"this_property": ["Our DFT code, r²SCAN+rVV10 single point with Bader charges (18 atoms, 64 k-points): 41 s on 16 vCPUs (AMD EPYC)."]}}